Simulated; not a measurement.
{"formula": "AgPS2", "space_group": "R-3", "property": "effective masses", "method": {"name": "r²SCAN without spin–orbit coupling or phonons, as the bare bands' conductivity masses, averaged over each edge's carriers at 300 K", "program": "The DFT code and BoltzTraP2 26.3.1", "known_error": "In our tests against HSE06 with spin–orbit coupling, r²SCAN's mean masses were 8% off for the electrons of 12 semiconductors and 13% off for the holes of nine, which were mostly too light."}, "notes": ["A carrier's mass is the harmonic mean over directions.", "The distance to the next band is the least at one k-point, among the states within 0.1 eV of the edge.", "Coordinates of k are in the reciprocal axes of the conventional cell.", "The remaining notes are on the crystal's structure and ground state.", "r²SCAN puts Cu's and Ag's filled d levels too high, so such a compound's gap is typically 0.6 to 1.1 eV too narrow, and can close."], "caution": "The crystal's structure or ground state is in some doubt; see the notes after the results.", "structure": {"cell": {"a": 13.562, "c": 9.632}, "sites": [["Ag", "18f", 0.0061, 0.4163, 0.3172], ["P", "18f", 0.0421, 0.16, 0.2864], ["S", "18f", 0.0296, 0.444, 0.8322], ["S", "18f", 0.041, 0.1576, 0.8182]], "relaxed_in": "r²SCAN", "starting_structure": "a guess, made by putting other elements into another crystal's structure, and relaxing or resizing it with learned potentials"}, "values": {"electron_mass_mₑ": 2.2, "electron_masses_by_direction_mₑ": {"in the ab plane": 2.5, "along c": 1.7}, "electron_density_of_states_mass_mₑ": 6.8, "effective_density_of_conduction_states_at_300_K_per_cm3": 4.5e+20, "conduction_bottom_at": "near k = (0.1, 0.4, 0.3)", "distance_to_the_next_conduction_band_eV": 0.15, "hole_mass_mₑ": 1.9, "hole_masses_by_direction_mₑ": {"in the ab plane": 2.3, "along c": 1.5}, "hole_density_of_states_mass_mₑ": 6.0, "effective_density_of_valence_states_at_300_K_per_cm3": 3.7e+20, "valence_top_at": "zone-boundary point k = (0.5, 0.5, 0)", "distance_to_the_next_valence_band_eV": 0.0}, "ground_state": {"method": "r²SCAN", "program": "dft", "energy_above_hull_meV_per_atom": 68, "magnetic_order": "none"}, "notes_on_the_results": {"notes": ["The remaining notes are on the crystal's structure and ground state.", "Learned potentials relaxed some other structures of this formula and put them higher, and DFT didn't calculate them, so one may still be lower."]}, "run_times": {"this_property": ["r²SCAN single point with band energies, 6 runs (24 atoms, 3×3×3 k-mesh): from 8 s (bands at 23 k-points) to 46 s (bands at 320 k-points) on 16 vCPUs (AMD EPYC), summing to 2.5 min.", "r²SCAN single point with band energies (24 atoms, 3×3×3 k-mesh, bands at 1 k-point): 10 s on 4 vCPUs (AMD EPYC).", "BoltzTraP2, band interpolation and Boltzmann transport (24 atoms, 10 bands, 639 irreducible k-points): 14 s on 4 vCPUs (Intel Xeon).", "Together these used 42 vCPU-minutes."]}}